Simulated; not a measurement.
{"property": "wetting of a surface by a metal: the energies of its first pseudomorphic layers", "metal": "Ru", "substrate": "Ir(111)", "series": ["Whole layers on Ir(111), by the metal", "Whole layers of Ru, by the substrate"], "slab": "The slab was cut from the bulk crystal, and its lowest 2 atoms are held. Its cell has 8 atoms.", "method": "Plane-wave PAW DFT, with a dipole correction, a 18×18 k-mesh and 0.15 eV of Gaussian smearing, from which the energies are extrapolated to none. r²SCAN+rVV10 (cutoff 570 eV) chose the structures. PBEsol (420 eV), rev-vdW-DF2 (420 eV) and RPBE (420 eV) relaxed those again wherever they give a value, with no wider search. Each of these has its own lattice constant. In the DFT code each final energy had a search for lower electronic states with collinear spins, which doesn't try every magnetic order. There is no spin–orbit, zero-point or thermal term, and no vibrations were calculated. The free atom is in each method's lowest state, which needn't be the real atom's.", "search": "Each layer has one atom in the face's smallest cell. It was relaxed from each deep hollow of the best stack so far. Each method then relaxed the best again from a shifted start with no symmetry, while the other places may be saddles. The buried layer began as the first, with its atom and the substrate's top one swapped. The face's smallest cell allows nothing with a longer period, such as a slightly denser or looser layer, a dislocation, a ripple, or an alloy or antiferromagnetic order within a layer, any of which could lie lower. The clean face is unreconstructed too, which favours wetting where the real one reconstructs.", "definitions": "A layer's energy is the best stack's with it less the best without it, for each atom, over the unstrained bulk metal. If the first is negative, a whole layer is lower than large islands on this bare surface, so the metal wets it in equilibrium. If it's positive, this pseudomorphic layer alone doesn't wet.", "known_errors": "This method missed our own mark against measurements. In r²SCAN+rVV10 the first layer's sign gave the observed growth in 29 of 35 pairs, and wrongly said 'wets' in 1 and 'does not wet' in 5, while guessing that metals alone are wetted gets 29. Most of the latter misses are cobalt's. Real growth needn't be in equilibrium, and no nitride or carbide was among those pairs. On twelve of their own faces, metals' layers, which should be zero, were within 0.04 eV of it (about 1% of their cohesive energies). The smallest cell can hold a layer that isn't stable. Growing a stack layer by layer can miss a lower one. ", "layers'_energies_over_the_bulk_metal_eV": {"layer 1": {"r²SCAN+rVV10": 0.2, "PBEsol": 0.23, "rev-vdW-DF2": 0.22, "RPBE": 0.21}, "layer 2": {"r²SCAN+rVV10": -0.12, "PBEsol": -0.11, "rev-vdW-DF2": -0.11, "RPBE": -0.11}, "layer 3": {"r²SCAN+rVV10": -0.05, "PBEsol": -0.04, "rev-vdW-DF2": -0.04, "RPBE": -0.04}}, "agreement_on_the_sign": {"layer 1": "all 4 methods agree", "layer 2": "all 4 methods agree", "layer 3": "too close to tell, as a value is within 0.04 eV of zero"}, "first_layer's_change_of_the_surface_energy_J_per_m2": {"r²SCAN+rVV10": 0.51, "PBEsol": 0.57, "rev-vdW-DF2": 0.55, "RPBE": 0.52}, "first_layer's_binding_against_free_atoms_eV": {"r²SCAN+rVV10": 6.47, "PBEsol": 7.54, "rev-vdW-DF2": 6.94, "RPBE": 5.76}, "first_layer_buried_under_the_substrate's_top_layer_over_lying_on_it_eV": {"r²SCAN+rVV10": -0.34, "PBEsol": -0.35, "rev-vdW-DF2": -0.35, "RPBE": -0.34}, "free_atom's_unpaired_electrons": {"r²SCAN+rVV10": 4.0, "PBEsol": 4.0, "rev-vdW-DF2": 4.0, "RPBE": 4.0}, "bulk_metal_cohesive_energy_eV": {"r²SCAN+rVV10": 6.67, "PBEsol": 7.77, "rev-vdW-DF2": 7.16, "RPBE": 5.98}, "in_r²SCAN+rVV10": {"surface_cell_ang": [[2.711, 0.0], [1.356, 2.348]], "bulk_metal": "hcp, with a = 2.697 Å and c = 4.253 Å", "principal_strains_of_the_layers_percent": {"against its own hcp (0001)": [0.5, 0.5]}, "clean_slab": {"work_function_eV": 5.63}, "with 1 layer": {"neighbours_beneath_from_the_first_layer_up": ["3 Ir at 2.62 Å, and straight above Ir at a depth of 6.56 Å"], "top_layer's_other_places_over_this_one_eV": {"3 Ir at 2.63 Å, and straight above Ir at a depth of 4.34 Å": 0.06}, "bader_charges_from_the_first_layer_up_e": [0.06], "Hirshfeld_moments_from_the_first_layer_up_muB": [0.0], "top_layer's_d_band_centre_within_-10_to_8_eV_of_the_Fermi_level_eV": -1.56, "work_function_eV": 5.26, "atoms_ang": ["Ir 1.356 0.783 2.000", "Ir 2.711 1.565 4.214", "Ir 0.000 0.000 6.409", "Ir 1.355 0.782 8.631", "Ir 2.711 1.565 10.845", "Ir -0.001 0.000 13.061", "Ir 1.355 0.782 15.276", "Ir 2.710 1.565 17.519", "Ru 4.066 2.347 19.619"]}, "with 2 layers": {"neighbours_beneath_from_the_first_layer_up": ["3 Ir at 2.68 Å, and straight above Ir at a depth of 6.63 Å", "3 Ru at 2.56 Å, and straight above Ir at a depth of 4.20 Å"], "top_layer's_other_places_over_this_one_eV": {"3 Ru at 2.58 Å, and straight above Ir at a depth of 6.49 Å": 0.07}, "bader_charges_from_the_first_layer_up_e": [0.17, -0.05], "Hirshfeld_moments_from_the_first_layer_up_muB": [0.0, 0.0], "top_layer's_d_band_centre_within_-10_to_8_eV_of_the_Fermi_level_eV": -1.65, "work_function_eV": 5.14, "atoms_ang": ["Ir 1.356 0.783 2.000", "Ir 2.711 1.565 4.214", "Ir -0.002 -0.001 6.408", "Ir 1.352 0.780 8.631", "Ir 2.706 1.561 10.844", "Ir -0.006 -0.006 13.056", "Ir 1.348 0.776 15.270", "Ir 2.703 1.558 17.512", "Ru 4.057 2.339 19.685", "Ru 6.767 3.904 21.712"]}, "with 3 layers": {"neighbours_beneath_from_the_first_layer_up": ["3 Ir at 2.68 Å, and straight above Ir at a depth of 6.62 Å", "3 Ru at 2.62 Å, and straight above Ir at a depth of 4.28 Å", "3 Ru at 2.57 Å, and straight above Ru at a depth of 4.14 Å"], "top_layer's_other_places_over_this_one_eV": {"3 Ru at 2.60 Å, and straight above Ir at a depth of 8.63 Å": 0.24}, "bader_charges_from_the_first_layer_up_e": [0.11, 0.08, -0.07], "Hirshfeld_moments_from_the_first_layer_up_muB": [0.0, 0.0, 0.0], "top_layer's_d_band_centre_within_-10_to_8_eV_of_the_Fermi_level_eV": -1.57, "work_function_eV": 5.08, "atoms_ang": ["Ir 1.356 0.783 2.000", "Ir 2.711 1.565 4.214", "Ir 0.001 0.002 6.406", "Ir 1.358 0.786 8.628", "Ir 2.716 1.570 10.842", "Ir 0.006 0.007 13.056", "Ir 1.363 0.791 15.262", "Ir 2.720 1.575 17.504", "Ru 4.076 2.358 19.680", "Ru 6.787 3.924 21.784", "Ru 8.143 4.707 23.821"]}, "with the buried layer": {"top_atoms_ang": ["Ir 0.000 0.000 13.058", "Ir 1.356 0.783 15.302", "Ru 2.711 1.566 17.470", "Ir 4.067 2.348 19.586"]}}, "run_times": ["r²SCAN+rVV10 relaxation of a bulk metal in the DFT code, 2 runs (1 to 2 atoms): 12 to 21 s each on 8 vCPUs (AMD EPYC).", "r²SCAN+rVV10 relaxation of a clean slab (8 atoms): 131 s on 16 vCPUs (AMD EPYC).", "r²SCAN+rVV10 relaxation of whole layers, with the search for lower states, in the DFT code, 8 runs (9 to 11 atoms): 230 to 412 s each on 8 vCPUs (AMD EPYC).", "r²SCAN+rVV10 relaxation of whole layers from a shifted start, with no symmetry, in the DFT code, 4 runs (9 to 11 atoms): 65 to 104 s each on 8 vCPUs (AMD EPYC).", "PBEsol relaxation of a bulk metal in the DFT code, 2 runs (1 to 2 atoms): 8 s each on 8 vCPUs (AMD EPYC).", "PBEsol relaxation of a clean slab (8 atoms): 6 s on 16 vCPUs (AMD EPYC).", "PBEsol relaxation of whole layers, with the search for lower states, in the DFT code, 4 runs (9 to 11 atoms): 88 to 131 s each on 8 vCPUs (AMD EPYC).", "PBEsol relaxation of whole layers from a shifted start, with no symmetry, in the DFT code, 4 runs (9 to 11 atoms): 30 to 78 s each on 8 vCPUs (AMD EPYC).", "rev-vdW-DF2 relaxation of a bulk metal in the DFT code, 2 runs (1 to 2 atoms): 7 to 9 s each on 8 vCPUs (AMD EPYC).", "rev-vdW-DF2 relaxation of a clean slab (8 atoms): 7 s on 16 vCPUs (AMD EPYC).", "rev-vdW-DF2 relaxation of whole layers, with the search for lower states, in the DFT code, 4 runs (9 to 11 atoms): 85 to 148 s each on 8 vCPUs (AMD EPYC).", "rev-vdW-DF2 relaxation of whole layers from a shifted start, with no symmetry, in the DFT code, 4 runs (9 to 11 atoms): 35 to 57 s each on 8 vCPUs (AMD EPYC).", "RPBE relaxation of a bulk metal in the DFT code, 2 runs (1 to 2 atoms): 8 to 9 s each on 8 vCPUs (AMD EPYC).", "RPBE relaxation of a clean slab (8 atoms): 6 s on 16 vCPUs (AMD EPYC).", "RPBE relaxation of whole layers, with the search for lower states, in the DFT code, 4 runs (9 to 11 atoms): 91 to 120 s each on 8 vCPUs (AMD EPYC).", "RPBE relaxation of whole layers from a shifted start, with no symmetry, in the DFT code, 4 runs (9 to 11 atoms): 35 to 60 s each on 8 vCPUs (AMD EPYC).", "r²SCAN+rVV10 single point of a clean slab, with the search for lower states, in the DFT code (8 atoms): 125 s on 16 vCPUs (AMD EPYC).", "r²SCAN+rVV10 states of a free atom in the DFT code (1 atoms): 60 s on 8 vCPUs (AMD EPYC).", "PBEsol single point of a clean slab, with the search for lower states, in the DFT code (8 atoms): 41 s on 16 vCPUs (AMD EPYC).", "PBEsol states of a free atom in the DFT code (1 atoms): 14 s on 8 vCPUs (AMD EPYC).", "rev-vdW-DF2 single point of a clean slab, with the search for lower states, in the DFT code (8 atoms): 41 s on 16 vCPUs (AMD EPYC).", "rev-vdW-DF2 states of a free atom in the DFT code (1 atoms): 24 s on 8 vCPUs (AMD EPYC).", "RPBE single point of a clean slab, with the search for lower states, in the DFT code (8 atoms): 38 s on 16 vCPUs (AMD EPYC).", "RPBE states of a free atom in the DFT code (1 atoms): 16 s on 8 vCPUs (AMD EPYC)."]}